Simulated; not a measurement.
{"material": "Pm-3m PbTiO₃(100) on Pnma AgTe(100)", "family": "junctions of semiconductors and insulators", "design": {"substrate": "AgTe", "film": "PbTiO3 Pm-3m", "fit": 1}, "method": "Our DFT code. r²SCAN+rVV10 with PAW at 480 eV and a dipole correction, on two stoichiometric slabs that meet at one interface, in vacuum. A metal's slab is about 12 Å thick, and another's about 18 to 22 Å, or less in the densest crystals. The learned potential PET-MAD, with D3, thins the strained film, relaxes each slab's far face, and searches the placings of a few stored endings. It moves a magnetic metal, and some other magnets, only as a whole, and those thin as a usual metal does. For up to three pairs of endings, DFT then relaxes up to 6 Å on each side of the interface, with the rest of the film rigid, and the same atoms of each slab alone. The values are those of the pair with the highest work of separation less the cost of its two cuts, which is the potential's less what the bare slabs gain in DFT. Band edges are the unstrained bulk crystals' in HSE06, plus spin–orbit shifts from r²SCAN in VASP where an element is as heavy as Cu (in a magnet, only with Se, Br, Te or I). They are lined up by the atoms' potentials in each slab's middle, and followed to the interface along any field there. Where a metal's carriers enter r²SCAN's own bands, they are read just behind the relaxed atoms. The crystals were relaxed once beforehand in VASP's r²SCAN+rVV10, and PET-MAD ranked their faces.", "check_against_measurements": {"summary": "The valence offsets were compared with published measurements on 103 pairs, whatever face was measured, and the conduction offsets on 40, many of them derived from measured gaps. They were 0.91 and 0.93 eV off (root mean square). Half of the valence offsets were within 0.38 eV, but 19 missed by over 1 eV, and the worst by 3.9 eV. Sorted afterwards, those with a face that is said to be made neutral by a partly filled plane, or with a warning of a field, did no better than predicting no change, and those with a gap of over 6 eV were about 1.2 eV off. The work and the dipole are unchecked. About a fifth of the library was added after this comparison: most of its magnets, ordered alloys and semimetals, every crystal of over 24 atoms, and those with Pr, Nd or a noble gas.", "properties": {"valence offset": {"bar": "missed, with a mean error in a change of 0.92 eV, against a bar of 0.35 and 1.76 for predicting no change", "least_change_taken_as_resolved": "0.95 eV"}, "conduction offset": {"bar": "missed, with a mean error in a change of 0.70 eV, against a bar of 0.35 and 1.42 for predicting no change", "least_change_taken_as_resolved": "0.95 eV"}}}, "no_result": "The band edges of bulk AgTe couldn't be calculated, so no DFT was run on the interface. The electrons did not reach self-consistency.", "run_times": ["r²SCAN+rVV10 potentials and edges of a bulk crystal in our DFT code, 2 runs (5 to 32 atoms): 7 to 20 s each on 16 vCPUs (AMD EPYC).", "HSE06 band edges of a bulk crystal in our DFT code (32 atoms): 47 s on 60 vCPUs (Intel Xeon).", "HSE06 band edges of a bulk crystal in our DFT code (5 atoms): 5 s on 16 vCPUs (AMD EPYC).", "structure search with the learned potential PET-MAD and D3 (221 atoms): 804 s on 16 vCPUs (AMD EPYC)."]}